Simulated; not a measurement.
{"series": "Ideal strengths of rutile-type MgF2", "what_changes": "the load", "about": "These values are gathered from the members' own records, and the series may have further members that aren't given here. A pair of members is compared in the methods that have both. The methods disagree on it if two put it in opposite orders, each by more than any stated margin, and it's otherwise too close to tell if one is within that margin. Signs are counted likewise. A percentage is null where the mean size is within the margin. Agreement between methods doesn't show that they're right.", "quantities": [{"quantity": "the peak stress, in GPa", "methods_and_checks": [{"for": ["tension along [0 0 1]", "tension along [1 0 0]", "tension along [1 1 0]"], "about": "The ideal strength is the first peak of the true stress against the engineering strain, along a path that keeps the cell's periodicity and the symmetry that the load leaves. It is an upper bound for a crystal with no defects, and real ones usually fail far below it. Each functional followed its own path in VASP 6.6.1 (a patched build), but any value of HSE06's is an estimate from a single point. On the cases calculated so far, the main method missed its check against published measurements, most of them taken from abstracts or at second hand: the limit in tension should be at least the strength of the best whiskers, nanowires and sheets, and was 2.4 times that at the median of 31 axes. But it was over 10% below in 5, mostly fcc metals along [1 1 0], whose measurements are themselves doubtful. Over all, the order was right in 84% of the pairs whose measurements differ by over 30%."}, {"for": ["shear on (0 0 1) along [0 1 0]", "shear on (0 1 0) along [0 0 1]", "shear on (1 1 0) along [0 0 1]"], "about": "The ideal strength is the first peak of the true stress against the engineering strain, along a path that keeps the cell's periodicity and the symmetry that the load leaves. It is an upper bound for a crystal with no defects, and real ones usually fail far below it. Each functional followed its own path in VASP 6.6.1 (a patched build), but any value of HSE06's is an estimate from a single point. On the cases calculated so far, the main method missed its check against published measurements, most of them taken from abstracts or at second hand: a crystal's lowest limit in shear differed from the stress at an indenter's first pop-in by 38% (1.9 GPa) at the median of 22 crystals, and was the higher in 12, and the order was right in 83% of the pairs whose measurements differ by over 30%."}], "members": [{"member": "tension along [0 0 1]", "note": "In r²SCAN the path becomes unstable at about 18.9% strain and 21.2 GPa, which is 87% of its highest stress, by a soft phonon at q = (0.5, 0.5, 0.5). Beyond that the crystal would leave this path. It may fail there, or turn into a less symmetric form that carries more, which wasn't followed.", "r2SCAN": 24.4, "PBEsol": 22.3, "RPBE": 17.7, "HSE06": 22.9}, {"member": "tension along [1 0 0]", "r2SCAN": 16.9, "PBEsol": 15.1, "RPBE": 10.8, "HSE06": 15.5}, {"member": "tension along [1 1 0]", "note": "In r²SCAN the path becomes unstable at about 9.5% strain and 13.3 GPa, which is 87% of its highest stress, by a soft phonon at q = (0, 0, 0.5). Beyond that the crystal would leave this path. It may fail there, or turn into a less symmetric form that carries more, which wasn't followed.", "r2SCAN": 15.4, "PBEsol": 13.6, "RPBE": 9.66, "HSE06": 13.5}, {"member": "shear on (0 0 1) along [0 1 0]", "r2SCAN": 17.0, "PBEsol": 15.3, "RPBE": 11.9, "HSE06": 17.8}, {"member": "shear on (0 1 0) along [0 0 1]", "r2SCAN": 14.1, "PBEsol": 12.7, "RPBE": 11.2, "HSE06": 13.8}, {"member": "shear on (1 1 0) along [0 0 1]", "r2SCAN": 11.0, "PBEsol": 9.82, "RPBE": 8.68, "HSE06": 10.6}], "agreement": {"margin": 0.2, "all methods": {"on_each_member's_sign": {"agree": 6, "disagree": 0}, "on_each_pair's_order": {"agree": 12, "disagree": 2, "too_close_to_tell": 1}}, "PBEsol against r2SCAN": {"on_each_member's_sign": {"agree": 6, "disagree": 0}, "on_each_pair's_order": {"agree": 14, "disagree": 0, "too_close_to_tell": 1}, "mean_difference": -1.66, "mean_absolute_difference_as_percent_of_the_mean_size": 10.1, "mean_absolute_difference_in_changes_between_members_as_percent_of_their_mean_size": 7.6}, "RPBE against r2SCAN": {"on_each_member's_sign": {"agree": 6, "disagree": 0}, "on_each_pair's_order": {"agree": 12, "disagree": 2, "too_close_to_tell": 1}, "mean_difference": -4.81, "mean_absolute_difference_as_percent_of_the_mean_size": 29.2, "mean_absolute_difference_in_changes_between_members_as_percent_of_their_mean_size": 41.6}, "HSE06 against r2SCAN": {"on_each_member's_sign": {"agree": 6, "disagree": 0}, "on_each_pair's_order": {"agree": 13, "disagree": 1, "too_close_to_tell": 1}, "mean_difference": -0.783, "mean_absolute_difference_as_percent_of_the_mean_size": 6.4, "mean_absolute_difference_in_changes_between_members_as_percent_of_their_mean_size": 23.4}}}, {"quantity": "the strain at the peak, in per cent", "methods_and_checks": [{"for": ["tension along [0 0 1]", "tension along [1 0 0]", "tension along [1 1 0]"], "about": "The ideal strength is the first peak of the true stress against the engineering strain, along a path that keeps the cell's periodicity and the symmetry that the load leaves. It is an upper bound for a crystal with no defects, and real ones usually fail far below it. Each functional followed its own path in VASP 6.6.1 (a patched build), but any value of HSE06's is an estimate from a single point. On the cases calculated so far, the main method missed its check against published measurements, most of them taken from abstracts or at second hand: the limit in tension should be at least the strength of the best whiskers, nanowires and sheets, and was 2.4 times that at the median of 31 axes. But it was over 10% below in 5, mostly fcc metals along [1 1 0], whose measurements are themselves doubtful. Over all, the order was right in 84% of the pairs whose measurements differ by over 30%."}, {"for": ["shear on (0 0 1) along [0 1 0]", "shear on (0 1 0) along [0 0 1]", "shear on (1 1 0) along [0 0 1]"], "about": "The ideal strength is the first peak of the true stress against the engineering strain, along a path that keeps the cell's periodicity and the symmetry that the load leaves. It is an upper bound for a crystal with no defects, and real ones usually fail far below it. Each functional followed its own path in VASP 6.6.1 (a patched build), but any value of HSE06's is an estimate from a single point. On the cases calculated so far, the main method missed its check against published measurements, most of them taken from abstracts or at second hand: a crystal's lowest limit in shear differed from the stress at an indenter's first pop-in by 38% (1.9 GPa) at the median of 22 crystals, and was the higher in 12, and the order was right in 83% of the pairs whose measurements differ by over 30%."}], "members": [{"member": "tension along [0 0 1]", "note": "In r²SCAN the path becomes unstable at about 18.9% strain and 21.2 GPa, which is 87% of its highest stress, by a soft phonon at q = (0.5, 0.5, 0.5). Beyond that the crystal would leave this path. It may fail there, or turn into a less symmetric form that carries more, which wasn't followed.", "r2SCAN": 32.5, "PBEsol": 32.5, "RPBE": 30.0}, {"member": "tension along [1 0 0]", "r2SCAN": 27.5, "PBEsol": 25.0, "RPBE": 22.5}, {"member": "tension along [1 1 0]", "note": "In r²SCAN the path becomes unstable at about 9.5% strain and 13.3 GPa, which is 87% of its highest stress, by a soft phonon at q = (0, 0, 0.5). Beyond that the crystal would leave this path. It may fail there, or turn into a less symmetric form that carries more, which wasn't followed.", "r2SCAN": 15.0, "PBEsol": 15.0, "RPBE": 13.8}, {"member": "shear on (0 0 1) along [0 1 0]", "r2SCAN": 35.0, "PBEsol": 33.7, "RPBE": 29.8}, {"member": "shear on (0 1 0) along [0 0 1]", "r2SCAN": 37.1, "PBEsol": 36.8, "RPBE": 33.3}, {"member": "shear on (1 1 0) along [0 0 1]", "r2SCAN": 24.5, "PBEsol": 24.5, "RPBE": 23.4}], "agreement": {"margin": 2.0, "all methods": {"on_each_member's_sign": {"agree": 6, "disagree": 0}, "on_each_pair's_order": {"agree": 13, "disagree": 0, "too_close_to_tell": 2}}, "PBEsol against r2SCAN": {"on_each_member's_sign": {"agree": 6, "disagree": 0}, "on_each_pair's_order": {"agree": 13, "disagree": 0, "too_close_to_tell": 2}, "mean_difference": -0.683, "mean_absolute_difference_as_percent_of_the_mean_size": 2.4, "mean_absolute_difference_in_changes_between_members_as_percent_of_their_mean_size": 11.4}, "RPBE against r2SCAN": {"on_each_member's_sign": {"agree": 6, "disagree": 0}, "on_each_pair's_order": {"agree": 13, "disagree": 0, "too_close_to_tell": 2}, "mean_difference": -3.13, "mean_absolute_difference_as_percent_of_the_mean_size": 11.0, "mean_absolute_difference_in_changes_between_members_as_percent_of_their_mean_size": 22.6}}}]}